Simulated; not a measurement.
{"series": "Adsorption of CHx on Si₀.₅Ge₀.₅(100)-(2×1), with one H on each dimer atom", "what_changes": "the number of H", "about": "These values are gathered from the members' own records, and the series may have further members that aren't given here. A pair of members is compared in the methods that have both. The methods disagree on it if two put it in opposite orders, each by more than any stated margin, and it's otherwise too close to tell if one is within that margin. Signs are counted likewise. A percentage is null where the mean size is within the margin. Agreement between methods doesn't show that they're right.", "quantities": [{"quantity": "adsorption energy, in eV", "methods_and_checks": ["Plane-wave PAW DFT, with one adsorbate in a periodic slab's cell. A learned potential proposed the poses, r²SCAN+rVV10 relaxed the best, and the other functionals took its lowest structure, which they relaxed again on metals and left as it was elsewhere, so another form may be lower in them. Each value is for the lowest structure found in which the adsorbate stays whole, counted from the clean slab and the free adsorbate, and is negative for binding. A member that reacted in every start, or in effect in its lowest structure, is missing. Reactions weren't searched for and no barrier was calculated, so a member with no remark on a lower product may be only metastable too. Members can also differ in their cell, as each one's coverage shows, and unlike surfaces in their slab's thickness and in how fully they're ended."], "members": [{"member": "CH3", "note": "0.8 per nm²; C bonded to the surface's Si at 1.88 Å, with 1 Ge–Si bond of the slab opened; the search also met a lower product of a reaction, at -1.61 eV in r²SCAN+rVV10; its class is unchecked against measurements", "r²SCAN+rVV10": -1.21, "rev-vdW-DF2": -1.36, "RPBE-D3": -1.3, "HSE06-D3": -1.35, "ωB97M-V": -1.39}, {"member": "CH4", "note": "0.8 per nm²; no bond to the surface; its class is unchecked against measurements", "r²SCAN+rVV10": -0.13, "rev-vdW-DF2": -0.13, "RPBE-D3": -0.14, "HSE06-D3": -0.18, "ωB97M-V": -0.17}], "agreement": {"margin": 0.05, "all methods": {"on_each_member's_sign": {"agree": 2, "disagree": 0}, "on_each_pair's_order": {"agree": 1, "disagree": 0}}, "rev-vdW-DF2 against r²SCAN+rVV10": {"on_each_member's_sign": {"agree": 2, "disagree": 0}, "on_each_pair's_order": {"agree": 1, "disagree": 0}, "mean_difference": -0.075, "mean_absolute_difference_as_percent_of_the_mean_size": 11.2, "mean_absolute_difference_in_changes_between_members_as_percent_of_their_mean_size": 13.9}, "RPBE-D3 against r²SCAN+rVV10": {"on_each_member's_sign": {"agree": 2, "disagree": 0}, "on_each_pair's_order": {"agree": 1, "disagree": 0}, "mean_difference": -0.05, "mean_absolute_difference_as_percent_of_the_mean_size": 7.5, "mean_absolute_difference_in_changes_between_members_as_percent_of_their_mean_size": 7.4}, "HSE06-D3 against r²SCAN+rVV10": {"on_each_member's_sign": {"agree": 2, "disagree": 0}, "on_each_pair's_order": {"agree": 1, "disagree": 0}, "mean_difference": -0.095, "mean_absolute_difference_as_percent_of_the_mean_size": 14.2, "mean_absolute_difference_in_changes_between_members_as_percent_of_their_mean_size": 8.3}, "ωB97M-V against r²SCAN+rVV10": {"on_each_member's_sign": {"agree": 2, "disagree": 0}, "on_each_pair's_order": {"agree": 1, "disagree": 0}, "mean_difference": -0.11, "mean_absolute_difference_as_percent_of_the_mean_size": 16.4, "mean_absolute_difference_in_changes_between_members_as_percent_of_their_mean_size": 13.0}}}]}